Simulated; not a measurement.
{"formula": "GdY15O24", "space_group": "C2", "property": "magnetic ground state among collinear orders", "method": {"name": "r²SCAN", "program": "dft", "known_error": "On compounds whose moments are Gd's in our tests, it told rightly whether a magnet has a net moment or is an antiferromagnet in 74 of 88, and gave a net moment to 14 of the 68 antiferromagnets. Its competing phases and elements may have used one too. Put on one zero, their energies agreed within 0.13 meV per atom in nine of ten, but about one magnetic run in fifty ended in another state."}, "notes": ["The moments are spins alone, and a site's is that within a sphere whose radius is about 0.4 of its atom's shortest bond.", "The gap in r²SCAN is typically 20 to 30% too narrow, by our tests."], "caution": "Some of these results are doubtful; see the notes after them.", "values": {"magnetic_order": "ferromagnetic", "kind_of_order_is_decided_in_this_method": false, "net_moment_μB_per_formula_unit": 7.0, "magnetisation_T": 0.14, "site_moments_μB": {"Gd": 6.85}}, "structure": {"cell": {"a": 15.011, "b": 10.625, "c": 10.62, "beta": 134.96}, "sites": [["Gd", "2a", 0, -0.0004, 0], ["Y", "2a", 0, 0.5005, 0], ["Y", "2b", 0, 0.4352, 0.5], ["Y", "2b", 0, 0.9353, 0.5], ["Y", "4c", 0.0329, 0.2183, 0.7827], ["Y", "4c", 0.0325, 0.7172, 0.283], ["Y", "4c", 0.2494, 0.2171, 0.7489], ["Y", "4c", 0.2494, 0.4675, 0.5315], ["Y", "4c", 0.2498, 0.4679, 0.0327], ["Y", "4c", 0.2496, 0.7183, 0.7494], ["O", "4c", 0.1091, 0.0878, 0.7074], ["O", "4c", 0.1093, 0.3479, 0.0111], ["O", "4c", 0.1092, 0.5879, 0.5111], ["O", "4c", 0.1108, 0.8459, 0.2106], ["O", "4c", 0.1194, 0.3164, 0.4789], ["O", "4c", 0.1202, 0.6197, 0.9797], ["O", "4c", 0.12, 0.8165, 0.7607], ["O", "4c", 0.1213, 0.1201, 0.264], ["O", "4c", 0.1521, 0.3586, 0.7819], ["O", "4c", 0.1514, 0.5764, 0.2813], ["O", "4c", 0.1515, 0.8585, 0.5218], ["O", "4c", 0.1532, 0.0789, 0.0223]], "relaxed_in": "r²SCAN", "starting_structure": "a guess, made by putting other elements into another crystal's structure, and relaxing or resizing it with learned potentials"}, "ground_state": {"method": "r²SCAN", "program": "dft", "energy_above_hull_meV_per_atom": 0}, "notes_on_the_results": {"notes": ["The magnetic order is undecided, since the lowest states are too close to rank with confidence. One of them has opposed spins and no net moment, and the values are for another. The spins lie 9.2 Å or more apart and hardly couple, so they would be paramagnetic at all but the lowest temperatures.", "This is the lowest state found from five collinear starts. With the full k-points, and relaxed only where that promised a gain, the best other state, in which the share of Gd–Gd pairs that are opposed is all at 9.20 Å, lies within 0.1 meV per Gd of it."]}}